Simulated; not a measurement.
{"material": "Fd-3m LuIr₂(111) on P6₃/mmc Sc₂O₂S(0001)", "family": "metals on semiconductors and insulators", "design": {"substrate": "Sc2O2S", "film": "LuIr2", "fit": 1}, "method": "One abrupt interface between two stoichiometric slabs in vacuum, at 0 K, with the film strained to the substrate. Indices are on the axes of each space group's standard setting. Each crystal was relaxed beforehand in r²SCAN+rVV10 in VASP. The learned potential PET-MAD ranked its faces and endings, and with D3 chose the arrangement, and but for magnetic metals and some other magnets set the film's thinning and inner displacements and each slab's far face, which DFT holds as they are. r²SCAN+rVV10 in our DFT code (PAW, 480 eV, dipole correction) relaxed up to 6 Å on each side of the interface, and the same atoms of each slab alone, for up to three pairs of endings. The values are those of the pair with the highest work of separation less the cost of its two cuts, which is the potential's less what the bare slabs gain in DFT. Band edges are those of the unstrained bulk crystals in HSE06, plus any spin–orbit shift from r²SCAN in VASP, lined up by the atoms' potentials in each slab's middle, and followed to the interface along any field there.", "check_against_measurements": {"summary": "The barriers were compared with published measurements on 249 pairs, whatever face was measured and with a pair's two barriers related by its measured gap, and were 0.45 eV off for electrons and 0.53 for holes (root mean square), with the largest misses on wide gaps. Their differences between two substrates under one metal beat predicting none, though for electrons only narrowly without the gaps of over 5 eV, but those between two metals on one substrate didn't: they were 0.44 eV off against 0.38, though 70% of those measured at 0.2 eV or more had the right sign. The works were compared with those of 62 pairs, mostly from liquid drops on ceramics or glass and then raised by 28% (the median by which the solid metals' calculated surface energies exceed their liquids' measured surface tensions), and were 0.76 J/m² too high on average, most of all on nitrides, SiC and diamond, and their differences were worse than predicting none (1.04 against 0.54 J/m²). The dipole is unchecked. Where two metals' barriers were calculated to differ by 0.65 eV or more, the measured difference was typically a third of that, so a ranking of metals is the calculation's, and may not hold in real contacts. The 25 electron barriers that were calculated at 0.6 eV or less, with 1.5 eV or more for holes, were 0.5 eV too low on average. About a fifth of the library was added after this comparison: most of its magnets, ordered alloys and semimetals, every crystal of over 24 atoms, and those with Pr, Nd or a noble gas. Eleven electron barriers with those metals, seven of them Cr's, were then 0.77 eV off, or 0.43 without Cr on BN, which was 2.2 eV too low. Three more were stopped unfinished.", "properties": {"electron barrier": {"bar": "missed, with an error in a change of substrate of 0.63 eV, against a bar of 0.40 and 1.31 for predicting no change", "least_change_taken_as_resolved": "0.65 eV"}, "hole barrier": {"bar": "missed, with an error in a change of substrate of 0.80 eV, against a bar of 0.40 and 1.71 for predicting no change", "least_change_taken_as_resolved": "0.8 eV"}}, "failed": {"a barrier's change between two metals on one substrate": "an error of 0.44 eV, against a bar of 0.40 and 0.38 for predicting no change", "work of separation": "an error in a change of 1.04 J/m², against a bar of 0.45 and 0.54 for predicting no change"}}, "known_limit": "Against measurements of liquid metals on crystals with a gap, this method's works of separation did worse than predicting no change. They are those of ideal, clean faces, and can be many times the measured ones, above all on diamond, SiC and nitrides. Where our DFT code holds a lanthanide's 4f shell in the core, it uses pslibrary's PAW files with an added f projector. That projector was set by agreement with VASP, so a repeat in VASP isn't wholly independent.", "warnings": ["The 4f electrons of Lu are held in the core, as for a trivalent atom, by pslibrary's PAW files with an added f projector that was set by agreement with VASP.", "Nothing tests how far the two crystals would react in time, or whether this interface could be grown. Other faces, endings or oxygen contents can give very different values."], "caution": "Some of these results are doubtful; see the notes after them.", "substrate": {"formula": "Sc2O2S", "space_group": "P6_3/mmc", "lattice_lengths_A": [3.527, 3.527, 12.538], "face": "(0001)", "cells_in_the_ending": 1, "outer_planes_before_relaxing": "O, Sc at 0.5 Å, S at 2.3 Å", "on_the_relaxed_bare_face": "each element's outermost atom lies at a depth of 0.0 Å for O, 0.6 Å for Sc and 2.4 Å for S", "hse06_gap_eV": 3.24, "r2scan_rvv10_gap_without_spin_orbit_coupling_eV": 2.39, "spin_orbit_coupling_included": false, "bare_ionisation_energy_eV": 5.94, "bare_electron_affinity_eV": 2.7}, "film": {"formula": "LuIr2", "space_group": "Fd-3m", "lattice_lengths_A": [7.431, 7.431, 7.431], "face": "(111)", "cells_in_the_ending": 1, "outer_planes_before_relaxing": "Lu, Ir at 0.5 Å, Lu at 1.1 Å, Ir₃ at 2.7 Å", "on_the_relaxed_bare_face": "each element's outermost atom lies at a depth of 0.0 Å for Lu and 0.3 Å for Ir", "note": "The lattice lengths are the unstrained crystal's, and the bare levels the strained film's.", "bare_work_function_eV": 4.01}, "fit": "3 cells of LuIr₂(111) on 7 of Sc₂O₂S(0001), with [11-2] along [5-4-10], in 75.4 Å² and 159 atoms; the film is strained by +2.5% and +2.5% in the plane and −1.7% along its normal", "values": {"electron_barrier_eV": 0.39, "hole_barrier_eV": 2.85, "work_of_separation_J_per_m2": 1.82, "shortest_distance_across_A": 2.13, "interface_dipole_eV": 0.92}, "standard_errors": {"electron_barrier_eV": 0.2, "hole_barrier_eV": 0.2, "interface_dipole_eV": 0.2}, "definitions": {"electron_barrier_eV": "The substrate's conduction edge less the Fermi level.", "hole_barrier_eV": "The Fermi level less the substrate's valence edge.", "work_of_separation_J_per_m2": "The energy to part the interface into two relaxed slabs, with the film still strained.", "shortest_distance_across_A": "The shortest distance between an atom of the substrate and one of the film.", "interface_dipole_eV": "How far joining raises the film's levels against the substrate's, from where a common vacuum level puts them.", "standard_errors": "Rough allowances for tied endings, a field in a slab, charge in r²SCAN's bands or a semimetal's gap on the k-mesh. They aren't statistical, and leave out the method's own error."}, "search": ["the learned potential PET-MAD, with D3's dispersion, relaxed 48 placings of 3 pairs of endings, and has a work of separation of 1.85 J/m² for this one", "Sc₂O₂S ends, before relaxing and in one cell of its face, in O, Sc at 0.5 Å, S at 2.3 Å", "LuIr₂ ends, before relaxing and in one cell of its face, in Lu, Ir at 0.5 Å, Lu at 1.1 Å, Ir₃ at 2.7 Å"], "other_endings": ["in the same DFT with LuIr₂ ending in Lu, Ir₃ at 1.6 Å, which ranks 0.58 J/m² behind: electron barrier 0.70 eV, hole barrier 2.54 eV, dipole −0.79 eV and work of separation 1.37 J/m², with a bare work function of 2.61 eV for LuIr₂ and Lu–O nearest across (its joined cell's furthest atom, of Sc, moved 2.07 Å; less sure, for a rearranged joined cell)", "in the same DFT with LuIr₂ ending in Ir₃, Lu at 1.6 Å, Ir at 2.1 Å, Lu at 2.7 Å, which ranks 0.61 J/m² behind: electron barrier 1.48 eV, hole barrier 1.76 eV, dipole +1.35 eV and work of separation 1.24 J/m², with a bare work function of 5.53 eV for LuIr₂ and Ir–O nearest across (its joined cell's furthest atom, of Lu, moved 1.27 Å; less sure, for a rearranged joined cell)"], "bonding": "shortest distance across 2.13 Å (Lu–O, the film's atom first); contacts within 1.17 times their covalent radii and 0.7 Å of both atoms' shortest: Lu–O 13.3 per nm² at 2.13–2.44 Å, Ir–O 4.0 per nm² at 2.17 Å, Ir–Sc 5.3 per nm² at 2.76–2.86 Å, Lu–Sc 1.3 per nm² at 2.88 Å", "structure": {"cell_A": [[-1.764, 9.164, 0.0], [-7.055, -6.11, 0.0], [0.0, 0.0, 43.2]], "symbols": "O Sc S Sc O O Sc S Sc O O Sc S Sc O O Sc S Sc O O Sc S Sc O O Sc S Sc O O Sc S Sc O O Sc S Sc O O Sc S Sc O O Sc S Sc O O Sc S Sc O O Sc S Sc O O Sc S Sc O O Sc S Sc O O Sc S Sc O O Sc S Sc O O Sc S Sc O O Sc S Sc O O Sc S Sc O O Sc S Sc O O Sc S Sc O Ir Ir Ir Lu Ir Lu Ir Ir Ir Lu Ir Lu Ir Ir Ir Lu Ir Lu Ir Ir Ir Lu Ir Lu Ir Ir Ir Lu Ir Lu Ir Ir Ir Lu Ir Lu Ir Ir Ir Lu Ir Lu Ir Ir Ir Lu Ir Lu Ir Ir Ir Lu Ir Lu", "substrate_atoms": 105, "positions_from_the_learned_potential_A": [[-5.29, -1.02, 6.79], [-3.53, -2.04, 7.37], [-5.3, -3.06, 9.15], [-3.53, -2.04, 10.94], [-5.3, -1.02, 11.45], [-3.53, -2.04, 13.08], [-5.29, -1.02, 13.61], [-5.29, -3.05, 15.4], [-5.29, -1.02, 17.19], [-3.53, -2.04, 17.72], [-5.29, -1.02, 19.38], [-3.52, -2.04, 19.84], [-5.26, -3.04, 21.74], [-3.67, -1.99, 23.46], [-5.27, -0.7, 24.03], [-7.06, 2.04, 6.79], [-5.3, 1.02, 7.37], [-7.06, -0.0, 9.15], [-5.29, 1.02, 10.94], [-7.06, 2.04, 11.45], [-5.29, 1.02, 13.08], [-7.05, 2.04, 13.61], [-7.05, -0.0, 15.4], [-7.05, 2.04, 17.19], [-5.29, 1.02, 17.72], [-7.06, 2.04, 19.38], [-5.29, 1.02, 19.75], [-7.13, -0.06, 21.62], [-5.29, 1.02, 22.9], [-6.8, 1.87, 24.03], [-3.53, 2.04, 6.79], [-1.77, 1.02, 7.37], [-3.53, -0.0, 9.15], [-1.77, 1.02, 10.94], [-3.53, 2.04, 11.45], [-1.76, 1.02, 13.08], [-3.53, 2.04, 13.61], [-3.53, -0.0, 15.4], [-3.53, 2.04, 17.19], [-1.76, 1.02, 17.72], [-3.52, 2.04, 19.38], [-1.76, 1.02, 19.82], [-3.44, -0.04, 21.62], [-1.8, 1.06, 23.48], [-3.8, 1.9, 24.02], [-5.29, 5.09, 6.79], [-3.53, 4.07, 7.37], [-5.3, 3.05, 9.15], [-3.53, 4.07, 10.94], [-5.3, 5.09, 11.45], [-3.53, 4.07, 13.08], [-5.29, 5.09, 13.61], [-5.29, 3.05, 15.4], [-5.29, 5.09, 17.19], [-3.53, 4.07, 17.72], [-5.29, 5.1, 19.37], [-3.53, 4.09, 19.83], [-5.3, 3.15, 21.61], [-3.48, 3.93, 23.47], [-5.05, 4.94, 24.44], [-7.06, -4.07, 6.79], [-7.06, 4.07, 7.37], [-0.0, -0.0, 9.15], [-7.06, 4.07, 10.94], [-7.06, -4.07, 11.45], [-7.05, 4.07, 13.08], [-7.05, -4.07, 13.61], [0.0, 0.0, 15.4], [-7.05, -4.07, 17.19], [-7.05, 4.07, 17.72], [-7.05, -4.07, 19.4], [-7.06, 4.08, 19.82], [-1.76, 9.13, 21.74], [-7.06, 4.02, 23.48], [-7.05, -4.08, 23.78], [-1.77, 5.09, 6.79], [-7.06, -2.04, 7.37], [-1.77, 3.05, 9.15], [-7.06, -2.04, 10.94], [-1.77, 5.09, 11.45], [-7.05, -2.04, 13.08], [-1.76, 5.09, 13.61], [-1.76, 3.05, 15.4], [-1.76, 5.09, 17.19], [-7.05, -2.04, 17.72], [-1.77, 5.08, 19.37], [-7.06, -2.04, 19.82], [-1.79, 3.07, 21.74], [-6.99, -2.03, 23.48], [-1.78, 5.36, 24.43], [-1.77, -1.02, 6.79], [-1.77, 7.13, 7.37], [-3.53, 6.11, 9.15], [-1.77, 7.13, 10.94], [-1.77, -1.02, 11.45], [-1.76, 7.13, 13.08], [-1.76, -1.02, 13.61], [-3.53, 6.11, 15.4], [-1.76, -1.02, 17.19], [-1.76, 7.13, 17.72], [-1.75, -1.02, 19.37], [-1.78, 7.13, 19.84], [-3.53, 6.11, 21.8], [-1.66, 7.24, 23.47], [-2.0, -1.17, 24.43], [-3.55, -1.05, 36.39], [-2.65, 1.56, 36.41], [-0.83, -0.53, 36.4], [-7.05, -4.08, 35.25], [-2.34, 0.01, 34.37], [-2.93, 3.05, 33.95], [-1.15, 1.03, 32.32], [-7.34, -2.55, 32.32], [-3.83, 0.51, 32.32], [-2.93, 3.05, 30.73], [-7.05, -4.06, 30.2], [-2.34, -0.0, 29.78], [-5.81, -3.02, 28.17], [-6.75, -5.67, 28.18], [-1.52, 2.59, 28.17], [-2.24, -0.14, 26.62], [-2.75, 2.52, 25.8], [-7.05, -4.08, 25.92], [-7.08, 3.02, 36.39], [-4.41, -3.53, 36.41], [-4.36, 3.54, 36.4], [-3.52, 6.11, 35.25], [-5.87, 4.08, 34.37], [-4.69, -2.04, 33.95], [-4.68, 5.11, 32.32], [-2.04, -1.54, 32.32], [-5.59, -4.58, 32.32], [-4.7, -2.04, 30.73], [-3.52, 6.12, 30.11], [-5.87, 4.08, 29.79], [-2.29, 7.12, 28.0], [-3.26, 4.54, 28.01], [-3.25, -2.5, 28.0], [-5.81, 4.22, 26.63], [-5.24, -1.93, 25.8], [-3.53, 6.1, 25.7], [-1.79, 4.04, 36.39], [-7.94, 0.54, 36.41], [-6.12, -1.55, 36.4], [-5.28, 1.02, 35.25], [-7.63, -1.01, 34.37], [-8.22, 2.03, 33.95], [-6.44, 0.01, 32.32], [-5.57, 2.54, 32.32], [-2.06, 5.61, 32.32], [-8.22, 2.04, 30.73], [-5.28, 1.03, 30.21], [-7.64, -1.01, 29.79], [-4.13, 2.09, 28.14], [-4.93, -0.52, 28.15], [-6.79, 1.48, 28.15], [-7.81, -1.05, 26.62], [-7.86, 2.44, 25.8], [-5.29, 1.01, 25.81]], "relaxed_positions_A": [[-5.29, -1.02, 6.79], [-3.53, -2.04, 7.37], [-5.3, -3.06, 9.15], [-3.53, -2.04, 10.94], [-5.3, -1.02, 11.45], [-3.53, -2.04, 13.08], [-5.29, -1.02, 13.61], [-5.29, -3.05, 15.4], [-5.29, -1.02, 17.19], [-3.53, -2.04, 17.72], [-5.29, -1.02, 19.35], [-3.52, -2.05, 19.87], [-5.26, -3.04, 21.71], [-3.71, -2.0, 23.53], [-5.27, -0.67, 24.04], [-7.06, 2.04, 6.79], [-5.3, 1.02, 7.37], [-7.06, -0.0, 9.15], [-5.29, 1.02, 10.94], [-7.06, 2.04, 11.45], [-5.29, 1.02, 13.08], [-7.05, 2.04, 13.61], [-7.05, 0.0, 15.4], [-7.05, 2.04, 17.19], [-5.29, 1.02, 17.72], [-7.06, 2.04, 19.35], [-5.29, 1.02, 19.78], [-7.14, -0.05, 21.61], [-5.29, 1.02, 22.91], [-6.77, 1.84, 24.03], [-3.53, 2.04, 6.79], [-1.77, 1.02, 7.37], [-3.53, -0.0, 9.15], [-1.77, 1.02, 10.94], [-3.53, 2.04, 11.45], [-1.76, 1.02, 13.08], [-3.53, 2.04, 13.61], [-3.53, 0.0, 15.4], [-3.53, 2.04, 17.19], [-1.76, 1.02, 17.72], [-3.52, 2.04, 19.35], [-1.76, 1.01, 19.86], [-3.44, -0.05, 21.61], [-1.82, 1.06, 23.52], [-3.84, 1.88, 24.04], [-5.29, 5.09, 6.79], [-3.53, 4.07, 7.37], [-5.3, 3.05, 9.15], [-3.53, 4.07, 10.94], [-5.3, 5.09, 11.45], [-3.53, 4.07, 13.08], [-5.29, 5.09, 13.61], [-5.29, 3.05, 15.4], [-5.29, 5.09, 17.19], [-3.53, 4.07, 17.72], [-5.29, 5.1, 19.35], [-3.52, 4.09, 19.87], [-5.29, 3.15, 21.61], [-3.46, 3.89, 23.53], [-5.04, 4.91, 24.48], [-7.06, -4.07, 6.79], [-7.06, 4.07, 7.37], [-0.0, -0.0, 9.15], [-7.06, 4.07, 10.94], [-7.06, -4.07, 11.45], [-7.05, 4.07, 13.08], [-7.05, -4.07, 13.61], [0.0, 0.0, 15.4], [-7.05, -4.07, 17.19], [-7.05, 4.07, 17.72], [-7.05, -4.07, 19.37], [-7.05, 4.08, 19.86], [-1.76, 9.13, 21.71], [-7.06, 4.0, 23.52], [-7.05, -4.08, 23.77], [-1.77, 5.09, 6.79], [-7.06, -2.04, 7.37], [-1.77, 3.05, 9.15], [-7.06, -2.04, 10.94], [-1.77, 5.09, 11.45], [-7.05, -2.04, 13.08], [-1.76, 5.09, 13.61], [-1.76, 3.05, 15.4], [-1.76, 5.09, 17.19], [-7.05, -2.04, 17.72], [-1.77, 5.09, 19.35], [-7.06, -2.04, 19.86], [-1.79, 3.07, 21.71], [-6.99, -2.01, 23.52], [-1.75, 5.4, 24.48], [-1.77, -1.02, 6.79], [-1.77, 7.13, 7.37], [-3.53, 6.11, 9.15], [-1.77, 7.13, 10.94], [-1.77, -1.02, 11.45], [-1.76, 7.13, 13.08], [-1.76, -1.02, 13.61], [-3.53, 6.11, 15.4], [-1.76, -1.02, 17.19], [-1.76, 7.13, 17.72], [-1.75, -1.03, 19.35], [-1.78, 7.12, 19.87], [-3.53, 6.11, 21.8], [-1.64, 7.27, 23.53], [-2.03, -1.16, 24.48], [-3.55, -1.06, 36.37], [-2.65, 1.55, 36.39], [-0.83, -0.54, 36.38], [-7.05, -4.08, 35.23], [-2.34, 0.0, 34.35], [-2.93, 3.04, 33.94], [-1.15, 1.03, 32.3], [-7.33, -2.56, 32.3], [-3.82, 0.51, 32.3], [-2.93, 3.05, 30.71], [-7.06, -4.07, 30.15], [-2.35, -0.02, 29.82], [-5.82, -3.02, 28.15], [-6.75, -5.67, 28.15], [-1.53, 2.57, 28.16], [-2.25, -0.15, 26.63], [-2.76, 2.5, 25.81], [-7.05, -4.07, 25.9], [-7.08, 3.01, 36.37], [-4.41, -3.54, 36.39], [-4.36, 3.54, 36.38], [-3.52, 6.1, 35.23], [-5.87, 4.08, 34.35], [-4.69, -2.05, 33.94], [-4.68, 5.1, 32.3], [-2.04, -1.54, 32.3], [-5.59, -4.58, 32.3], [-4.7, -2.04, 30.71], [-3.52, 6.11, 30.06], [-5.86, 4.08, 29.82], [-2.3, 7.14, 27.97], [-3.24, 4.53, 27.97], [-3.27, -2.52, 27.97], [-5.79, 4.22, 26.63], [-5.26, -1.91, 25.82], [-3.53, 6.11, 25.69], [-1.78, 4.03, 36.37], [-7.94, 0.54, 36.39], [-6.12, -1.56, 36.38], [-5.28, 1.01, 35.23], [-7.63, -1.01, 34.35], [-8.22, 2.03, 33.94], [-6.44, 0.01, 32.3], [-5.57, 2.53, 32.3], [-2.06, 5.6, 32.3], [-8.22, 2.03, 30.71], [-5.28, 1.02, 30.14], [-7.64, -1.01, 29.81], [-4.11, 2.08, 28.13], [-4.95, -0.54, 28.13], [-6.8, 1.52, 28.13], [-7.83, -1.03, 26.62], [-7.84, 2.46, 25.81], [-5.29, 1.01, 25.79]], "largest_force_eV_per_A": 0.037}, "notes_on_the_results": {"warnings": ["The Fermi level has reached r²SCAN's own conduction band, whose carriers hold it back, so the barriers are less sure. The edges are read just behind the relaxed atoms."]}, "run_times": ["structure search with the learned potential PET-MAD and D3 (159 atoms): 399 s on 16 vCPUs (AMD EPYC).", "r²SCAN+rVV10 potentials and edges of a bulk crystal in our DFT code (10 atoms): 7 s on 16 vCPUs (Intel Xeon).", "HSE06 band edges of a bulk crystal in our DFT code (10 atoms): 10 s on 16 vCPUs (AMD EPYC).", "r²SCAN+rVV10 relaxation of a slab in our DFT code, 8 runs (54 to 159 atoms): 265 to 3,996 s each on 16 vCPUs (AMD EPYC, Intel Xeon).", "r²SCAN+rVV10 single point of a slab in our DFT code, 5 runs (54 to 159 atoms): 254 to 6,973 s each on 16 vCPUs (AMD EPYC).", "r²SCAN+rVV10 relaxation of a slab in our DFT code (105 atoms): 86 s on 16 vCPUs (AMD EPYC).", "r²SCAN+rVV10 single point of a slab in our DFT code (105 atoms): 130 s on 16 vCPUs (AMD EPYC).", "r²SCAN+rVV10 single point of a slab in our DFT code (159 atoms): 1,272 s on 60 vCPUs (Intel Xeon)."]}